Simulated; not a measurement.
{"material": "Im-3m Fe(100) on Fm-3m NiO(100)", "family": "metals on semiconductors and insulators", "design": {"substrate": "NiO", "film": "Fe", "fit": 1}, "method": "One abrupt interface between two stoichiometric slabs in vacuum, at 0 K, with the film strained to the substrate. Indices are on the axes of each space group's standard setting. Each crystal was relaxed beforehand in r²SCAN+rVV10 in VASP. The learned potential PET-MAD ranked its faces and endings, and with D3 chose the arrangement, and but for magnetic metals and some other magnets set the film's thinning and inner displacements and each slab's far face, which DFT holds as they are. r²SCAN+rVV10 in our DFT code (PAW, 480 eV, dipole correction) relaxed up to 6 Å on each side of the interface, and the same atoms of each slab alone, for up to three pairs of endings. The values are those of the pair with the highest work of separation less the cost of its two cuts, which is the potential's less what the bare slabs gain in DFT. Band edges are those of the unstrained bulk crystals in HSE06, plus any spin–orbit shift from r²SCAN in VASP, lined up by the atoms' potentials in each slab's middle, and followed to the interface along any field there.", "check_against_measurements": {"summary": "The barriers were compared with published measurements on 249 pairs, whatever face was measured and with a pair's two barriers related by its measured gap, and were 0.45 eV off for electrons and 0.53 for holes (root mean square), with the largest misses on wide gaps. Their differences between two substrates under one metal beat predicting none, though for electrons only narrowly without the gaps of over 5 eV, but those between two metals on one substrate didn't: they were 0.44 eV off against 0.38, though 70% of those measured at 0.2 eV or more had the right sign. The works were compared with those of 62 pairs, mostly from liquid drops on ceramics or glass and then raised by 28% (the median by which the solid metals' calculated surface energies exceed their liquids' measured surface tensions), and were 0.76 J/m² too high on average, most of all on nitrides, SiC and diamond, and their differences were worse than predicting none (1.04 against 0.54 J/m²). The dipole is unchecked. Where two metals' barriers were calculated to differ by 0.65 eV or more, the measured difference was typically a third of that, so a ranking of metals is the calculation's, and may not hold in real contacts. The 25 electron barriers that were calculated at 0.6 eV or less, with 1.5 eV or more for holes, were 0.5 eV too low on average. About a fifth of the library was added after this comparison: most of its magnets, ordered alloys and semimetals, every crystal of over 24 atoms, and those with Pr, Nd or a noble gas. Eleven electron barriers with those metals, seven of them Cr's, were then 0.77 eV off, or 0.43 without Cr on BN, which was 2.2 eV too low. Three more were stopped unfinished.", "properties": {"electron barrier": {"bar": "missed, with an error in a change of substrate of 0.63 eV, against a bar of 0.40 and 1.31 for predicting no change", "least_change_taken_as_resolved": "0.65 eV"}, "hole barrier": {"bar": "missed, with an error in a change of substrate of 0.80 eV, against a bar of 0.40 and 1.71 for predicting no change", "least_change_taken_as_resolved": "0.8 eV"}}, "failed": {"a barrier's change between two metals on one substrate": "an error of 0.44 eV, against a bar of 0.40 and 0.38 for predicting no change", "work of separation": "an error in a change of 1.04 J/m², against a bar of 0.45 and 0.54 for predicting no change"}}, "known_limit": "Against measurements of liquid metals on crystals with a gap, this method's works of separation did worse than predicting no change. They are those of ideal, clean faces, and can be many times the measured ones, above all on diamond, SiC and nitrides. Our DFT code often warns that a k-mesh, which is shifted off Γ, lacks the crystal's symmetry. For 107 bulk crystals with that warning, the HSE06 gaps were within 0.1 eV of VASP's. Its effect on the slabs is untested.", "warnings": ["HSE06 can miss a magnet's gap by over 1 eV. It makes those of iron(III)'s and chromium(III)'s oxides too wide, and those of manganese(II)'s compounds too narrow.", "Only one relative direction of the two magnets' spins was tried.", "Nothing tests how far the two crystals would react in time, or whether this interface could be grown. Other faces, endings or oxygen contents can give very different values."], "substrate": {"formula": "NiO", "space_group": "Fm-3m", "lattice_lengths_A": [4.149, 4.149, 4.149], "face": "(100)", "cells_in_the_ending": 1, "outer_planes_before_relaxing": "Ni₂O₂, Ni₂O₂ at 2.1 Å", "on_the_relaxed_bare_face": "each element's outermost atom lies at a depth of 0.0 Å for O and 0.0 Å for Ni", "space_group_note": "The group is that without the spins. The cell was relaxed in a magnetic order of lower symmetry.", "hse06_gap_eV": 4.63, "r2scan_rvv10_gap_without_spin_orbit_coupling_eV": 2.4, "spin_orbit_coupling_included": false, "bare_ionisation_energy_eV": 6.06, "bare_electron_affinity_eV": 1.44}, "film": {"formula": "Fe", "space_group": "Im-3m", "lattice_lengths_A": [2.855, 2.855, 2.855], "face": "(100)", "cells_in_the_ending": 1, "outer_planes_before_relaxing": "Fe, Fe at 1.4 Å, Fe at 2.9 Å", "note": "The lattice lengths are the unstrained crystal's, and the bare levels the strained film's.", "bare_work_function_eV": 3.8}, "fit": "2 cells of Fe(100) on 1 of NiO(100), with [001] along [011], in 17.2 Å² and 54 atoms; the film is strained by +2.9% and +2.7% in the plane and −3.0% along its normal", "values": {"electron_barrier_eV": 2.12, "hole_barrier_eV": 2.51, "work_of_separation_J_per_m2": 3.26, "shortest_distance_across_A": 1.97, "interface_dipole_eV": 0.24}, "standard_errors": {}, "definitions": {"electron_barrier_eV": "The substrate's conduction edge less the Fermi level.", "hole_barrier_eV": "The Fermi level less the substrate's valence edge.", "work_of_separation_J_per_m2": "The energy to part the interface into two relaxed slabs, with the film still strained.", "shortest_distance_across_A": "The shortest distance between an atom of the substrate and one of the film.", "interface_dipole_eV": "How far joining raises the film's levels against the substrate's, from where a common vacuum level puts them."}, "search": ["the learned potential PET-MAD, with D3's dispersion, relaxed 32 placings, and has a work of separation of 3.20 J/m² for this one", "NiO ends, before relaxing and in one cell of its face, in Ni₂O₂, Ni₂O₂ at 2.1 Å", "the potential has no spin, and was given Mg in place of Ni and Cr in place of Fe", "in the search, ferromagnetic Fe kept its bulk's structure throughout"], "other_endings": [], "bonding": "shortest distance across 1.97 Å (Fe–O, the film's atom first); contacts within 1.17 times their covalent radii and 0.7 Å of both atoms' shortest: Fe–O 11.6 per nm² at 1.97 Å", "magnetism": ["bulk NiO is antiferromagnetic, with 1.6 µB on Ni, which came lowest from 3 collinear starts in VASP's r²SCAN before it was relaxed, by 170 meV for each magnetic atom; longer and non-collinear orders weren't tried, and the real crystal's may differ", "in our DFT code's spheres, which differ from VASP's, its magnetic atoms nearest the interface have 1.3 to 1.4 µB on Ni, against 1.6 µB on Ni at the bare face; inside the slab they have 1.6 µB on Ni", "NiO's cells are counted as magnetic ones, and its slab's moments needn't cancel", "with spins started as in the bulk, the joined cell has 50.2 µB, and its parts 50.0"], "moments_of_the_structures_atoms_bohr_magnetons": [1.56, 0.06, -1.56, -0.06, 1.58, -0.03, -1.58, 0.03, 1.56, -0.0, -1.57, 0.0, 1.57, -0.0, -1.57, 0.0, 1.57, -0.0, -1.57, -0.0, 1.57, 0.0, -1.57, -0.0, 1.57, 0.0, -1.57, 0.0, 1.58, 0.0, -1.56, 0.01, 1.44, 0.03, -1.32, 0.1, 3.25, 2.78, 2.84, 2.82, 2.81, 2.82, 2.87, 2.74, 2.93, 3.25, 2.78, 2.84, 2.82, 2.81, 2.81, 2.87, 2.77, 2.93], "structure": {"cell_A": [[2.936, 0.0, 0.0], [0.0, 5.862, 0.0], [0.0, 0.0, 43.2]], "symbols": "Ni O Ni O Ni O Ni O Ni O Ni O Ni O Ni O Ni O Ni O Ni O Ni O Ni O Ni O Ni O Ni O Ni O Ni O Fe Fe Fe Fe Fe Fe Fe Fe Fe Fe Fe Fe Fe Fe Fe Fe Fe Fe", "substrate_atoms": 36, "positions_from_the_learned_potential_A": [[2.93, 5.84, 6.69], [1.47, 1.44, 6.68], [2.93, 2.91, 6.7], [1.47, 4.37, 6.68], [1.47, 1.44, 8.79], [2.93, 2.91, 8.81], [1.47, 4.37, 8.79], [2.93, 5.84, 8.81], [2.94, 2.91, 10.9], [1.47, 4.37, 10.91], [2.94, 5.84, 10.9], [1.47, 1.44, 10.91], [1.47, 4.37, 13.01], [0.0, 5.84, 13.01], [1.47, 1.44, 13.01], [0.0, 2.91, 13.01], [0.0, 5.84, 15.08], [1.47, 1.45, 15.08], [0.0, 2.91, 15.08], [1.47, 4.38, 15.08], [1.47, 1.45, 17.15], [0.0, 2.92, 17.15], [1.47, 4.38, 17.15], [0.0, 5.85, 17.15], [0.0, 2.92, 19.26], [1.47, 4.38, 19.25], [0.0, 5.85, 19.26], [1.47, 1.45, 19.25], [1.47, 4.38, 21.35], [0.0, 5.85, 21.36], [1.47, 1.45, 21.35], [0.0, 2.92, 21.36], [0.0, 5.85, 23.52], [1.47, 1.45, 23.42], [0.0, 2.91, 23.52], [1.47, 4.38, 23.42], [1.47, 1.45, 36.52], [0.0, 5.85, 35.13], [1.47, 1.45, 33.75], [0.0, 5.85, 32.37], [1.47, 1.45, 30.98], [0.0, 5.85, 29.6], [1.47, 1.45, 28.21], [0.0, 5.85, 26.83], [1.47, 1.45, 25.44], [1.47, 4.38, 36.52], [0.0, 2.92, 35.13], [1.47, 4.38, 33.75], [0.0, 2.92, 32.37], [1.47, 4.38, 30.98], [0.0, 2.92, 29.6], [1.47, 4.38, 28.21], [0.0, 2.92, 26.83], [1.47, 4.38, 25.44]], "relaxed_positions_A": [[2.93, 5.84, 6.69], [1.47, 1.44, 6.68], [2.93, 2.91, 6.7], [1.47, 4.37, 6.68], [1.47, 1.44, 8.79], [2.93, 2.91, 8.81], [1.47, 4.37, 8.79], [2.93, 5.84, 8.81], [2.94, 2.91, 10.9], [1.47, 4.37, 10.91], [2.94, 5.84, 10.9], [1.47, 1.44, 10.91], [1.47, 4.37, 13.01], [0.0, 5.84, 13.01], [1.47, 1.44, 13.01], [0.0, 2.91, 13.01], [0.0, 5.84, 15.08], [1.47, 1.45, 15.08], [0.0, 2.91, 15.08], [1.47, 4.38, 15.08], [1.47, 1.45, 17.15], [0.0, 2.92, 17.15], [1.47, 4.38, 17.15], [0.0, 5.85, 17.15], [0.0, 2.92, 19.25], [1.47, 4.39, 19.25], [0.0, 5.85, 19.25], [1.47, 1.45, 19.24], [1.47, 4.39, 21.32], [0.0, 5.86, 21.35], [1.47, 1.46, 21.33], [0.0, 2.92, 21.34], [0.0, 5.85, 23.54], [1.47, 1.45, 23.38], [0.0, 2.92, 23.52], [1.47, 4.4, 23.38], [1.47, 1.45, 36.37], [0.0, 5.85, 34.98], [1.47, 1.45, 33.6], [0.0, 5.85, 32.21], [1.47, 1.45, 30.83], [0.0, 5.85, 29.46], [1.47, 1.44, 28.06], [0.0, 5.85, 26.64], [1.47, 1.46, 25.35], [1.47, 4.38, 36.37], [0.0, 2.92, 34.98], [1.47, 4.38, 33.6], [0.0, 2.92, 32.21], [1.47, 4.38, 30.83], [0.0, 2.92, 29.45], [1.47, 4.39, 28.06], [0.0, 2.92, 26.64], [1.47, 4.37, 25.35]], "largest_force_eV_per_A": 0.043}, "run_times": ["structure search with the learned potential PET-MAD and D3 (54 atoms): 100 s on 16 vCPUs (AMD EPYC).", "r²SCAN+rVV10 potentials and edges of a bulk crystal in our DFT code (4 atoms): 7 s on 16 vCPUs (AMD EPYC).", "HSE06 band edges of a bulk crystal in our DFT code (4 atoms): 9 s on 16 vCPUs (AMD EPYC).", "r²SCAN+rVV10 relaxation of a slab in our DFT code, 3 runs (18 to 54 atoms): 57 to 737 s each on 16 vCPUs (AMD EPYC).", "r²SCAN+rVV10 single point of a slab in our DFT code, 3 runs (18 to 54 atoms): 12 to 315 s each on 16 vCPUs (AMD EPYC)."]}